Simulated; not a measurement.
{"property": "wetting of a surface by a metal: the energies of its first pseudomorphic layers", "metal": "Au", "substrate": "Rh(100)", "series": ["Whole layers on Rh(100), by the metal", "Whole layers of Au, by the substrate"], "slab": "The slab was cut from the bulk crystal, and its lowest 2 atoms are held. Its cell has 9 atoms.", "method": "Plane-wave PAW DFT, with a dipole correction, a 18×18 k-mesh shifted off Γ and 0.15 eV of Gaussian smearing, from which the energies are extrapolated to none. r²SCAN+rVV10 (cutoff 450 eV) chose the structures. PBEsol (420 eV), rev-vdW-DF2 (420 eV) and RPBE (420 eV) relaxed those again wherever they give a value, with no wider search. Each of these has its own lattice constant. In the DFT code each final energy had a search for lower electronic states with collinear spins, which doesn't try every magnetic order. There is no spin–orbit, zero-point or thermal term, and no vibrations were calculated. The free atom is in each method's lowest state, which needn't be the real atom's.", "search": "Each layer has one atom in the face's smallest cell. It was relaxed from each deep hollow of the best stack so far. Each method then relaxed the best again from a shifted start with no symmetry, while the other places may be saddles. The buried layer began as the first, with its atom and the substrate's top one swapped. The face's smallest cell allows nothing with a longer period, such as a slightly denser or looser layer, a dislocation, a ripple, or an alloy or antiferromagnetic order within a layer, any of which could lie lower. The clean face is unreconstructed too, which favours wetting where the real one reconstructs.", "definitions": "A layer's energy is the best stack's with it less the best without it, for each atom, over the unstrained bulk metal. If the first is negative, a whole layer is lower than large islands on this bare surface, so the metal wets it in equilibrium. If it's positive, this pseudomorphic layer alone doesn't wet.", "known_errors": "This method missed our own mark against measurements. In r²SCAN+rVV10 the first layer's sign gave the observed growth in 29 of 35 pairs, and wrongly said 'wets' in 1 and 'does not wet' in 5, while guessing that metals alone are wetted gets 29. Most of the latter misses are cobalt's. Real growth needn't be in equilibrium, and no nitride or carbide was among those pairs. On twelve of their own faces, metals' layers, which should be zero, were within 0.04 eV of it (about 1% of their cohesive energies). The smallest cell can hold a layer that isn't stable. Growing a stack layer by layer can miss a lower one. ", "layers'_energies_over_the_bulk_metal_eV": {"layer 1": {"r²SCAN+rVV10": -0.5, "PBEsol": -0.51, "rev-vdW-DF2": -0.49, "RPBE": -0.46}, "layer 2": {"r²SCAN+rVV10": 0.04, "PBEsol": 0.05, "rev-vdW-DF2": 0.05, "RPBE": 0.05}, "layer 3": {"r²SCAN+rVV10": 0.08, "PBEsol": 0.08, "rev-vdW-DF2": 0.08, "RPBE": 0.09}}, "agreement_on_the_sign": {"layer 1": "all 4 methods agree", "layer 2": "too close to tell, as a value is within 0.04 eV of zero", "layer 3": "all 4 methods agree"}, "first_layer's_change_of_the_surface_energy_J_per_m2": {"r²SCAN+rVV10": -1.12, "PBEsol": -1.14, "rev-vdW-DF2": -1.07, "RPBE": -1.0}, "first_layer's_binding_against_free_atoms_eV": {"r²SCAN+rVV10": 4.32, "PBEsol": 4.24, "rev-vdW-DF2": 3.86, "RPBE": 2.92}, "first_layer_buried_under_the_substrate's_top_layer_over_lying_on_it_eV": {"r²SCAN+rVV10": 1.0, "PBEsol": 1.09, "rev-vdW-DF2": 1.04, "RPBE": 1.0}, "free_atom's_unpaired_electrons": {"r²SCAN+rVV10": 1.0, "PBEsol": 1.0, "rev-vdW-DF2": 1.0, "RPBE": 1.0}, "bulk_metal_cohesive_energy_eV": {"r²SCAN+rVV10": 3.82, "PBEsol": 3.73, "rev-vdW-DF2": 3.37, "RPBE": 2.46}, "in_r²SCAN+rVV10": {"surface_cell_ang": [[2.679, 0.0], [0.0, 2.679]], "bulk_metal": "fcc, with a = 4.101 Å", "principal_strains_of_the_layers_percent": {"against its own fcc (100)": [-7.6, -7.6]}, "clean_slab": {"work_function_eV": 5.19}, "with 1 layer": {"neighbours_beneath_from_the_first_layer_up": ["4 Rh at 2.85 Å, and straight above Rh at a depth of 3.97 Å"], "bader_charges_from_the_first_layer_up_e": [-0.11], "Hirshfeld_moments_from_the_first_layer_up_muB": [0.0], "top_layer's_d_band_centre_within_-10_to_8_eV_of_the_Fermi_level_eV": -3.74, "work_function_eV": 5.27, "atoms_ang": ["Rh 0.000 0.000 2.000", "Rh 1.339 1.339 3.894", "Rh 0.000 0.000 5.779", "Rh 1.339 1.339 7.688", "Rh 0.000 0.000 9.574", "Rh 1.339 1.339 11.460", "Rh 0.000 0.000 13.365", "Rh 1.339 1.339 15.266", "Rh 0.000 0.000 17.102", "Au 1.339 1.339 19.236"]}, "with 2 layers": {"neighbours_beneath_from_the_first_layer_up": ["4 Rh at 2.86 Å, and straight above Rh at a depth of 3.98 Å", "4 Au at 2.99 Å, and straight above Rh at a depth of 4.46 Å"], "bader_charges_from_the_first_layer_up_e": [-0.05, -0.04], "Hirshfeld_moments_from_the_first_layer_up_muB": [0.0, 0.0], "top_layer's_d_band_centre_within_-10_to_8_eV_of_the_Fermi_level_eV": -3.66, "work_function_eV": 5.33, "atoms_ang": ["Rh 0.000 0.000 2.000", "Rh 1.339 1.339 3.894", "Rh 0.001 0.001 5.780", "Rh 1.342 1.342 7.688", "Rh 0.003 0.003 9.574", "Rh 1.343 1.343 11.460", "Rh 0.005 0.005 13.364", "Rh 1.345 1.345 15.269", "Rh 0.006 0.006 17.101", "Au 1.346 1.346 19.248", "Au 2.686 2.686 21.560"]}, "with 3 layers": {"neighbours_beneath_from_the_first_layer_up": ["4 Rh at 2.86 Å, and straight above Rh at a depth of 3.98 Å", "1 Au at 2.98 Å and 3 Au at 2.99 Å, and straight above Rh at a depth of 4.45 Å", "4 Au at 2.99 Å, and straight above Au at a depth of 4.62 Å"], "bader_charges_from_the_first_layer_up_e": [-0.08, 0.02, -0.03], "Hirshfeld_moments_from_the_first_layer_up_muB": [0.0, 0.0, 0.0], "top_layer's_d_band_centre_within_-10_to_8_eV_of_the_Fermi_level_eV": -3.71, "work_function_eV": 5.36, "atoms_ang": ["Rh 0.000 0.000 2.000", "Rh 1.339 1.339 3.894", "Rh 0.000 0.000 5.780", "Rh 1.338 1.338 7.689", "Rh -0.001 -0.001 9.575", "Rh 1.338 1.338 11.462", "Rh -0.002 -0.002 13.367", "Rh 1.337 1.337 15.270", "Rh -0.002 -0.002 17.107", "Au 1.336 1.336 19.249", "Au 2.668 2.668 21.558", "Au 4.008 4.008 23.868"]}, "with the buried layer": {"top_atoms_ang": ["Rh 0.000 0.000 13.373", "Rh 1.339 1.339 15.215", "Au 0.000 0.000 17.361", "Rh 1.339 1.339 19.472"]}}, "run_times": ["r²SCAN+rVV10 relaxation of a bulk metal in the DFT code, 2 runs (1 atoms): 8 to 9 s each on 8 vCPUs (AMD EPYC).", "r²SCAN+rVV10 relaxation of a clean slab (9 atoms): 173 s on 16 vCPUs (AMD EPYC).", "r²SCAN+rVV10 relaxation of whole layers, with the search for lower states, in the DFT code, 4 runs (10 to 12 atoms): 134 to 412 s each on 8 vCPUs (AMD EPYC).", "r²SCAN+rVV10 relaxation of whole layers from a shifted start, with no symmetry, in the DFT code, 8 runs (10 to 12 atoms): 67 to 145 s each on 8 vCPUs (AMD EPYC, Intel Xeon).", "PBEsol relaxation of a bulk metal in the DFT code, 2 runs (1 atoms): 7 to 8 s each on 8 vCPUs (AMD EPYC).", "PBEsol relaxation of a clean slab (9 atoms): 12 s on 16 vCPUs (AMD EPYC).", "PBEsol relaxation of whole layers, with the search for lower states, in the DFT code, 4 runs (10 to 12 atoms): 42 to 123 s each on 8 vCPUs (AMD EPYC).", "PBEsol relaxation of whole layers from a shifted start, with no symmetry, in the DFT code, 4 runs (10 to 12 atoms): 47 to 60 s each on 8 vCPUs (AMD EPYC).", "rev-vdW-DF2 relaxation of a bulk metal in the DFT code, 2 runs (1 atoms): 7 to 8 s each on 8 vCPUs (AMD EPYC).", "rev-vdW-DF2 relaxation of a clean slab (9 atoms): 9 s on 16 vCPUs (AMD EPYC).", "rev-vdW-DF2 relaxation of whole layers, with the search for lower states, in the DFT code, 4 runs (10 to 12 atoms): 47 to 113 s each on 8 vCPUs (AMD EPYC).", "rev-vdW-DF2 relaxation of whole layers from a shifted start, with no symmetry, in the DFT code, 4 runs (10 to 12 atoms): 40 to 102 s each on 8 vCPUs (AMD EPYC, Intel Xeon).", "RPBE relaxation of a bulk metal in the DFT code, 2 runs (1 atoms): 7 to 8 s each on 8 vCPUs (AMD EPYC).", "RPBE relaxation of a clean slab (9 atoms): 9 s on 16 vCPUs (AMD EPYC).", "RPBE relaxation of whole layers, with the search for lower states, in the DFT code, 4 runs (10 to 12 atoms): 44 to 118 s each on 8 vCPUs (AMD EPYC).", "RPBE relaxation of whole layers from a shifted start, with no symmetry, in the DFT code, 4 runs (10 to 12 atoms): 42 to 149 s each on 8 vCPUs (AMD EPYC).", "r²SCAN+rVV10 single point of a clean slab, with the search for lower states, in the DFT code (9 atoms): 136 s on 16 vCPUs (AMD EPYC).", "r²SCAN+rVV10 states of a free atom in the DFT code (1 atoms): 21 s on 8 vCPUs (AMD EPYC).", "PBEsol single point of a clean slab, with the search for lower states, in the DFT code (9 atoms): 62 s on 16 vCPUs (AMD EPYC).", "PBEsol states of a free atom in the DFT code (1 atoms): 10 s on 8 vCPUs (AMD EPYC).", "rev-vdW-DF2 single point of a clean slab, with the search for lower states, in the DFT code (9 atoms): 45 s on 16 vCPUs (AMD EPYC).", "rev-vdW-DF2 states of a free atom in the DFT code (1 atoms): 17 s on 8 vCPUs (AMD EPYC).", "RPBE single point of a clean slab, with the search for lower states, in the DFT code (9 atoms): 43 s on 16 vCPUs (AMD EPYC).", "RPBE states of a free atom in the DFT code (1 atoms): 9 s on 8 vCPUs (AMD EPYC)."]}